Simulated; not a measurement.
{"what": "One Ar atom of 50 eV hits a rearranged form of amorphous Si₃N₄ with NH₂ and NH, at 55° from the normal, as an ion from a plasma would", "aimed_at": "point 2 of an evenly scattered sequence, travelling at 36° from the x axis", "series": "Other records change one of the energy, the projectile, the angle, the aim and the surface.", "method": "Born–Oppenheimer dynamics on r²SCAN forces from plane-wave PAW DFT in VASP, at a cutoff of 400 eV, with the PAW files Si_GW, N_GW_new, H_GW and Ar_GW, the Γ point, Gaussian smearing of 0.08 eV and no dipole correction. Our script moved the atoms by velocity Verlet, with a varying time step. The slab was relaxed in r²SCAN, to forces of 0.04 eV/Å, and starts at rest, with no thermal or zero-point motion. The Ar arrives as a neutral atom with 50 eV far from the surface, and stands for an ion that has been neutralised on its way in. The atoms at the slab's back are on weak springs, with friction and a mass of at least 16 daltons, so that they take up the shock as a deep solid would. Atoms over 6.1 Å to the side of the first contact have a weaker friction, which takes up what would have spread sideways, unless the projectile has touched them or they're off their sites. Spin-polarised states are tried as atoms come loose. They're also tried every 70 steps while a bond is broken. If a trial's state is lower, and the atom or group that gains the moment is loose, that gets the difference back as motion, having been pulled back by too high a state. Otherwise the difference is lost. Whatever comes clear of the slab is taken out of the cell, and its energy is corrected for the rest of its way by calculating it and the slab apart. The run ends 60 fs after the last atom had 1 eV or was on its way out, or at a limit of time or steps. It goes on for up to 510 fs after the hardest collision while a halogen, or a projectile heavier than He, is driven in and most of the energy is potential, since it may then rebound. If a bond has changed, an atom other than H is over 2 Å from its place, or the slab has gained or lost an atom, it's then relaxed with its back held, which is a sudden quench.", "surface": "The slab was cut from a glass that learned NEP potentials quenched from the melt, and that r²SCAN+rVV10 relaxed to zero stress. Its lower part is held, and the cut bonds there are capped with H. The learned PET-MAD-S 1.6 annealed both the glass and the slab's top, and r²SCAN+rVV10 then chose among several forms. This is one patch of 1.2 nm² of one glass, whose sites differ from each other and from other patches'. Its top has tetrahedra that share an edge, which may be unusually reactive. All that, and any count in its name, describes the surface as it was first made. A further search with nothing added, on learned potentials and then in DFT, found a rearranged form, which is the start here. Its energy against the first, in eV a cell, is -0.89 in r²SCAN+rVV10, -1.07 in RPBE and -0.80 in rev-vdW-DF2. Back bonds broken: 3 Si–N. New ones: 2 Si–N. It has 2 more NH and 1 fewer NH₂. Pairs of tetrahedra that share an edge, which may be unusually reactive: 6, against 5 at first. A real surface needn't have this form. For this impact it was repeated sideways, to 2 times the area. The cell is Si₆₂N₉₂H₅₆, over 233 Å², and 10.2 Å thick. Here only 54 atoms count as its back, and the rest are free.", "known_errors": "This is one trajectory, and no yield or mean. The first collision changes smoothly with the aim and the energy, but what leaves and what damage stays can change wholly with a shift of a few tenths of an Å, as a real surface's vibrations would bring. The surface is undamaged, where one under a plasma is soon disordered. The electrons stay in their ground state, so an ion's neutralisation energy and any heating of the electrons are left out. Along the part of its path that lies no more than 1 Å outside the slab, Lindhard and Scharff's formula puts the projectile's loss to them at 5.5 eV (11% of its energy), which is only a rough guide for so slow an atom, and ignores the slab's gap, which should lessen it. The usual cells' sizes and frictions were tested with the learned potential NEP89 and a ZBL repulsion, on 780 impacts of Ar at 25 to 75 eV on 13 surfaces, against cells of about 800 to 1,500 atoms, which for the amorphous ones were wider but no deeper. The projectile's fate was the same in 97%, and the energy that it kept differed by a mean 0.4% of the impact's. Where either cell lost an atom off its top, both lost as many in about 70%. The counts of broken bonds differed by 28% of their mean. This sort of impact hasn't been checked against measurements.", "depths": "Depths count down from the host's top, which is the highest atom of its own elements in the slab at rest, outside any loose molecule, and are negative above that. Bonds are judged by distance.", "first_atoms_near_the_line_of_flight_in_r²SCAN": [{"atom": "H", "depth_Å": 2.41, "off_the_line_by_Å": 1.34, "bonded_to": "1 N", "its_shortest_bond_Å": 1.03, "Bader_charge_e": 0.55}, {"atom": "N", "depth_Å": 2.98, "off_the_line_by_Å": 1.36, "bonded_to": "2 Si and 1 H", "its_shortest_bond_Å": 1.03, "Bader_charge_e": -2.1}, {"atom": "Si", "depth_Å": 4.04, "off_the_line_by_Å": 1.87, "bonded_to": "4 N", "its_shortest_bond_Å": 1.7, "Bader_charge_e": 3.09}, {"atom": "N", "depth_Å": 3.67, "off_the_line_by_Å": 0.66, "bonded_to": "3 Si", "its_shortest_bond_Å": 1.7, "Bader_charge_e": -2.32}], "outcome_in_r²SCAN": "The Ar is reflected, and keeps 12.47 eV (24.9% of its energy). Nothing else leaves within 283 fs. Once relaxed, atoms of the slab that have moved by over 1 Å: 6 H (the deepest began 2.6 Å beneath the host's top), of which 2 took a like atom's place (2 with no change of bonds, as when a group turns). The furthest move is 1.72 Å. Bonds between its remaining atoms that are broken: 1 Si–N. New ones: 1 Si–N (2.01 Å).", "the_trajectory_in_r²SCAN": {"fs": 283, "steps": 257, "the_projectile's_greatest_depth_Å": 1.95, "its_closest_approaches_Å": {"H": 1.72, "N": 1.73, "Si": 1.62}, "falls_to_a_lower_electronic_state": ["0.01 eV at 68 fs"], "what_came_clear": [{"what": "Ar", "through": "the top", "clear_after_fs": 151, "kinetic_energy_far_away_eV": 12.47, "degrees_from_the_normal": 64, "turned_by_degrees": 79, "cost_of_the_rest_of_its_way_when_taken_out_eV": 0.03}], "greatest_kinetic_energy_of_one_of_the_slab's_atoms_eV": {"Si": {"in_the_trajectory": 3.28, "from_a_head-on_collision_of_two_free_atoms": 48.48}, "N": {"in_the_trajectory": 7.53, "from_a_head-on_collision_of_two_free_atoms": 38.44}, "H": {"in_the_trajectory": 1.43, "from_a_head-on_collision_of_two_free_atoms": 4.8}}, "where_the_energy_is_at_the_end_eV": {"the_motion_of_all_that_left": 12.47, "the_motion_of_all_that_stayed": 9.7, "potential_energy": 13.48, "taken_up_by_friction": 14.88, "lost_in_changes_of_electronic_state": 0.01, "lost_by_the_total's_error": -0.55}, "some_steps": {"columns": ["fs", "the projectile's depth, Å", "its kinetic energy, eV", "its nearest atom, Å", "the slab's kinetic energy, eV", "the potential energy, eV"], "rows": [[0.8, -0.64, 50.02, "H 3.12", 0.0, -0.02], [5.0, -0.26, 49.98, "H 2.87", 0.0, 0.02], [9.2, 0.11, 49.79, "H 2.57", 0.0, 0.2], [13.4, 0.48, 49.2, "H 2.07", 0.02, 0.77], [17.6, 0.84, 47.32, "H 1.74", 0.17, 2.48], [22.0, 1.19, 42.88, "H 1.84", 1.19, 5.89], [26.6, 1.47, 38.64, "N 1.85", 3.81, 7.5], [31.4, 1.68, 37.32, "H 2.12", 5.85, 6.76], [43.6, 1.95, 20.09, "Si 1.62", 7.46, 22.42], [48.8, 1.9, 13.9, "N 1.77", 14.99, 21.02], [83.6, 1.07, 12.15, "H 2.78", 13.91, 22.85], [117.3, -0.04, 12.44, "H 2.34", 14.5, 19.92], [151.0, -1.18, 12.5, "H 3.48", 13.95, 18.14], [191.5, null, null, null, 12.97, 16.12], [273.4, null, null, null, 10.61, 13.1]]}}, "the_hardest_collision": {"about": "The step with the greatest force on the projectile, before anything had left. Its potential energy counts from the slab at rest and the projectile far away, and is a single point in each method on r²SCAN's structures.", "fs": 43.6, "depth_Å": 1.95, "nearest_atom": "Si", "distance_Å": 1.62, "r²SCAN_force_eV_per_Å": 35.1, "the_projectile's_kinetic_energy_eV": 20.09, "potential_energy_eV": {"r²SCAN": 22.34, "r²SCAN+rVV10": 22.11, "PBEsol": 20.95, "RPBE": 22.86}, "the_methods'_spread": "1.91 eV, which is 4% of the impact's energy"}, "afterwards": {"about": "The slab was relaxed in r²SCAN to forces of 0.04 eV/Å, which can leave a few tenths of an eV of strain. The lasting energy is that of this slab, and of each atom or group that was taken out, relaxed and at rest, over the untouched slab's and the free projectile's. The other methods' are single points on r²SCAN's structures. Each atom's places are those of its periodic image that began nearest the first contact, which needn't be the one that was pushed.", "lasting_energy_eV (negative is downhill)": {"r²SCAN": 1.92, "r²SCAN+rVV10": 1.92, "PBEsol": 1.77, "RPBE": 1.55}, "methods_on_its_sign": "they agree", "starting_places_with_no_like_atom_within_1_Å": "3 H", "the_furthest_moves_of_over_1_Å": ["H from -1.96 2.40 -0.88 to -3.37 3.29 -1.33", "H from -3.27 3.30 -1.33 to -2.00 2.49 -0.86", "H from 7.39 0.26 -0.24 to 6.75 -1.13 -0.15", "H from 1.47 -3.74 -2.60 to 0.55 -4.13 -1.79", "H from 8.77 2.40 -0.88 to 7.75 2.34 -0.71", "H from 7.92 5.45 -0.78 to 7.68 6.32 -0.29"]}, "tests": [{"test": "The whole impact again in PBEsol, on the slab relaxed in that at the same lattice", "outcome": "The Ar is reflected, and keeps 12.88 eV (25.8% of its energy). Nothing else leaves within 311 fs. Once relaxed, atoms of the slab that have moved by over 1 Å: 4 H (the deepest began 1.4 Å beneath the host's top), of which 4 took a like atom's place (4 with no change of bonds, as when a group turns). The furthest move is 1.71 Å. Bonds between its remaining atoms that are broken: 1 Si–N. New ones: 1 Si–N (1.99 Å).", "the_projectile's_greatest_depth_Å": 2.01, "the_fastest_recoil_eV": 7.18}, {"test": "The whole impact again in RPBE, on the slab relaxed in that at the same lattice", "outcome": "The Ar is reflected, and keeps 13.54 eV (27.1% of its energy). Nothing else leaves within 299 fs. Once relaxed, atoms of the slab that have moved by over 1 Å: 1 Si and 5 H (the deepest began 2.9 Å beneath the host's top), of which 4 took a like atom's place (4 with no change of bonds, as when a group turns). The furthest move is 1.69 Å. Bonds between its remaining atoms that are broken: 1 Si–N. New ones: 1 Si–N (1.96 Å).", "the_projectile's_greatest_depth_Å": 2.09, "the_fastest_recoil_eV": 6.88}], "starting_structure": {"about": "36 atoms at and beneath the first contact, relaxed in r²SCAN. All places are in Cartesian Å, with x and y from the aim, and z from the host's top. The line of flight crosses x = y = 0 at z = 2.73.", "cell": [[-10.136, 10.854, 0.0], [-11.321, -10.854, 0.0], [0.0, 0.0, 24.2]], "r²SCAN_gap_on_these_k-points_eV": 4.22, "atoms": ["H 4.91 -2.45 0.02", "H -1.96 2.40 -0.88", "H 2.27 5.68 -1.05", "H 5.39 1.13 -1.13", "H 4.13 0.09 -1.36", "N 3.21 5.74 -1.40", "N -2.82 2.39 -1.43", "N 4.73 0.78 -1.81", "H 2.77 -1.58 -2.11", "H 4.38 2.68 -2.41", "N 3.35 -2.32 -2.50", "N -1.84 0.29 -2.81", "Si 3.91 5.04 -2.84", "N 4.61 3.51 -2.98", "Si -2.61 1.82 -3.06", "H 1.21 1.50 -3.08", "N 0.50 -1.22 -3.13", "N 6.50 -1.11 -3.15", "Si 5.46 0.28 -3.30", "N 6.49 1.67 -3.72", "Si -0.44 0.03 -3.79", "H 1.26 -1.38 -3.80", "Si 0.68 5.53 -3.83", "N 0.63 1.31 -3.88", "Si 5.96 3.30 -4.04", "N -1.67 2.89 -4.13", "Si 3.72 -2.02 -4.17", "N 1.05 3.86 -4.20", "N 4.09 -0.29 -4.32", "N 3.11 5.26 -4.34", "Si -0.06 2.66 -4.63", "Si 2.46 3.82 -5.21", "N 3.31 2.33 -5.55", "Si 3.55 0.61 -5.74", "N -0.17 2.46 -6.35", "N 2.34 -0.24 -6.64"]}, "run_times": ["r²SCAN relaxation in VASP (210 atoms): 3,428 s on 32 vCPUs (Intel Xeon).", "single points of a free atom or molecule in VASP, in several spin states (r²SCAN) (1 atoms): 32 s on 16 vCPUs (AMD EPYC).", "a leg of a r²SCAN trajectory in VASP, 4 runs (211 atoms): 5,079 to 7,563 s each on 32 vCPUs (AMD EPYC, Intel Xeon).", "single points in VASP (r²SCAN, r²SCAN+rVV10, PBEsol, RPBE), 3 runs (210 to 211 atoms): 425 to 589 s each on 32 vCPUs (AMD EPYC, Intel Xeon).", "single points of a free atom or molecule in VASP, in several spin states (r²SCAN, r²SCAN+rVV10, PBEsol, RPBE) (1 atoms): 54 s on 16 vCPUs (AMD EPYC).", "r²SCAN relaxation in VASP, after an impact, 2 runs (210 atoms): 1,107 to 5,682 s each on 32 vCPUs (Intel Xeon).", "r²SCAN single point in VASP, with Bader's charges by critic2 (210 atoms): 296 s on 32 vCPUs (AMD EPYC).", "PBEsol relaxation in VASP (210 atoms): 1,469 s on 32 vCPUs (AMD EPYC).", "single points of a free atom or molecule in VASP, in several spin states (PBEsol) (1 atoms): 13 s on 16 vCPUs (AMD EPYC).", "a leg of a PBEsol trajectory in VASP, 3 runs (211 atoms): 398 to 7,256 s each on 32 vCPUs (AMD EPYC, Intel Xeon).", "PBEsol relaxation in VASP, after an impact (210 atoms): 2,040 s on 32 vCPUs (AMD EPYC).", "RPBE relaxation in VASP (210 atoms): 2,313 s on 32 vCPUs (Intel Xeon).", "single points of a free atom or molecule in VASP, in several spin states (RPBE) (1 atoms): 24 s on 16 vCPUs (AMD EPYC).", "a leg of a RPBE trajectory in VASP, 2 runs (211 atoms): 2,239 to 7,242 s each on 32 vCPUs (AMD EPYC, Intel Xeon).", "RPBE relaxation in VASP, after an impact, 2 runs (210 atoms): 953 to 2,209 s each on 32 vCPUs (AMD EPYC, Intel Xeon)."]}